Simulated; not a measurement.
{"formula": "Sc3TaO7", "space_group": "Cmcm", "property": "phonon spectrum", "method": {"name": "harmonic phonons by finite displacements in r²SCAN", "program": "Our DFT code for the forces and phonopy 4.13 for the interpolation, with our own scripts for the force constants and sums", "known_error": "In our tests of r²SCAN, 11 of 136 crystals with a measured structure had an imaginary mode, and in 7 crystals whose lowest mode was at 20i to 73i cm⁻¹, VASP's lay within 9 cm⁻¹ of it."}, "notes": ["The force constants are from frozen waves at 6 distinct wavevectors, on a superlattice that is at least 12 Å across.", "The LO–TO splitting is from Born charges and ε∞ found by perturbation theory in our DFT code with r²SCAN.", "The zone's boundary is listed only where a wave doubles the cell.", "The dispersion's lines are in the reciprocal axes of the conventional cell, and run from Γ up to the wave that doubles the primitive cell. A point with * is interpolated, which is least sure for the lowest branches, and can make a real mode imaginary. At ζ = 0 the longitudinal modes have their shift for that direction.", "A negative frequency is an imaginary one.", "Wavevectors q are in the reciprocal axes of the conventional cell. After ≡ comes the shortest equivalent one.", "The values leave out spin–orbit coupling.", "The remaining notes are on the crystal's structure and ground state.", "In a wide-gap oxide of Ti, V, Nb, Ta, Mo or W, the gap in r²SCAN is typically 0 to 15% below the measured edge of absorption, by our tests."], "caution": "Some of these results are doubtful; see the notes after them.", "structure": {"cell": {"a": 7.063, "b": 9.992, "c": 7.141}, "sites": [["Sc", "4a", 0, 0, 0], ["Sc", "8g", 0.2309, 0.2644, 0.25], ["Ta", "4b", 0, 0.5, 0], ["O", "4c", 0, 0.1425, 0.25], ["O", "4c", 0, 0.4186, 0.25], ["O", "4c", 0, 0.8724, 0.25], ["O", "16h", 0.2055, 0.3725, 0.5392]], "relaxed_in": "r²SCAN", "starting_structure": "a guess, made by putting other elements into another crystal's structure, and relaxing or resizing it with learned potentials"}, "values": {"has_imaginary_modes": true, "most_imaginary_frequency_cm-1": -163, "most_imaginary_at": "q = (1, 0, 0) ≡ (0, 1, 0)", "highest_frequency_cm-1": 937, "optical_frequencies_at_gamma_cm-1": [-155, -140, -122, 25, 64, 97, 112, 124, 133, 149, 155, 163, 172, 174, 186, 198, 208, 217, 219, 223, 229, 229, 246, 246, 255, 261, 270, 301, 306, 312, 323, 326, 326, 327, 343, 344, 352, 363, 365, 385, 397, 407, 415, 425, 455, 475, 477, 495, 503, 520, 526, 539, 549, 556, 606, 648, 693, 694, 735, 736, 763, 837, 937], "frequencies_at_zone_boundary_cm-1": {"q = (1, 0, 0) ≡ (0, 1, 0)": [-163, -153, -122, -85, 41, 58, 92, 97, 110, 113, 127, 135, 138, 147, 148, 162, 186, 188, 192, 210, 215, 216, 227, 238, 239, 264, 268, 280, 289, 290, 296, 300, 315, 316, 317, 331, 343, 345, 351, 366, 370, 380, 386, 389, 394, 420, 443, 457, 467, 468, 499, 524, 539, 540, 562, 607, 629, 645, 668, 701, 716, 736, 756, 761, 847, 929], "q = (1, 0, 1/2) ≡ (0, 1, 1/2)": [-158, -158, -47, -47, -44, -44, 101, 101, 113, 113, 118, 118, 139, 139, 154, 154, 195, 195, 204, 204, 220, 220, 230, 230, 264, 264, 265, 265, 284, 284, 294, 294, 324, 324, 328, 328, 353, 353, 364, 364, 372, 372, 386, 386, 406, 406, 440, 440, 464, 464, 500, 500, 541, 541, 578, 578, 660, 660, 695, 695, 719, 719, 740, 740, 897, 897], "q = (0, 0, 1/2)": [-147, -147, -30, -30, 73, 73, 80, 80, 109, 109, 137, 137, 153, 153, 154, 154, 172, 172, 201, 201, 207, 207, 239, 239, 242, 242, 271, 271, 281, 281, 299, 299, 320, 320, 339, 339, 344, 344, 353, 353, 385, 385, 406, 406, 407, 407, 457, 457, 472, 472, 488, 488, 529, 529, 540, 540, 644, 644, 655, 655, 741, 741, 756, 756, 902, 902], "q = (1/2, 1/2, 0)": [-130, -112, -69, -47, -3, 64, 78, 80, 85, 123, 140, 143, 145, 152, 157, 167, 177, 183, 203, 207, 211, 231, 243, 251, 255, 256, 260, 270, 273, 284, 292, 304, 305, 306, 325, 339, 343, 348, 351, 354, 373, 382, 399, 399, 405, 424, 440, 441, 464, 488, 490, 507, 508, 531, 555, 572, 627, 664, 669, 680, 723, 735, 747, 779, 843, 933], "q = (1/2, 1/2, 1/2)": [-103, -103, -37, -37, 28, 28, 88, 88, 106, 106, 122, 122, 132, 132, 149, 149, 188, 188, 203, 203, 216, 216, 243, 243, 266, 266, 280, 280, 291, 291, 301, 301, 309, 309, 332, 332, 345, 345, 349, 349, 373, 373, 400, 400, 417, 417, 433, 433, 460, 460, 503, 503, 520, 520, 553, 553, 654, 654, 691, 691, 735, 735, 744, 744, 898, 898]}, "dispersion_cm-1": {"(ζ, 0, 0)": {"ζ = 0": [-155, -122, 0, 0, 0, 25, 64, 71, 97, 112, 133, 145, 149, 155, 163, 172, 174, 186, 198, 217, 219, 223, 224, 229, 229, 246, 246, 255, 261, 290, 301, 306, 312, 324, 326, 326, 327, 344, 352, 363, 365, 385, 397, 407, 415, 425, 445, 455, 477, 493, 495, 503, 520, 539, 549, 556, 606, 648, 654, 693, 735, 736, 763, 769, 837, 937], "ζ = 1/2*": [-130, -115, -56, -38, -17, 46, 70, 78, 113, 119, 129, 139, 149, 151, 155, 160, 178, 211, 212, 217, 224, 229, 233, 240, 255, 256, 263, 264, 274, 285, 293, 297, 305, 315, 319, 327, 346, 347, 358, 360, 368, 371, 391, 404, 411, 413, 436, 450, 469, 489, 493, 500, 509, 530, 560, 572, 625, 646, 684, 693, 722, 735, 755, 764, 842, 933], "ζ = 1": [-163, -153, -122, -85, 41, 58, 92, 97, 110, 113, 127, 135, 138, 147, 148, 162, 186, 188, 192, 210, 215, 216, 227, 238, 239, 264, 268, 280, 289, 290, 296, 300, 315, 316, 317, 331, 343, 345, 351, 366, 370, 380, 386, 389, 394, 420, 443, 457, 467, 468, 499, 524, 539, 540, 562, 607, 629, 645, 668, 701, 716, 736, 756, 761, 847, 929]}, "(0, ζ, 0)": {"ζ = 0": [-155, -140, -122, 0, 0, 0, 25, 79, 97, 112, 124, 133, 149, 155, 163, 172, 176, 198, 208, 217, 219, 219, 229, 229, 244, 246, 249, 255, 261, 270, 301, 306, 312, 323, 326, 327, 343, 343, 352, 363, 365, 385, 397, 407, 410, 415, 454, 475, 477, 495, 503, 519, 526, 539, 549, 556, 560, 606, 693, 694, 735, 736, 763, 777, 837, 937], "ζ = 1/2*": [-157, -143, -121, 20, 43, 65, 88, 91, 94, 116, 117, 122, 128, 160, 161, 165, 173, 195, 201, 207, 208, 224, 225, 227, 236, 236, 249, 268, 274, 280, 292, 306, 307, 326, 328, 344, 353, 355, 363, 364, 368, 383, 386, 391, 404, 410, 449, 465, 466, 484, 499, 519, 527, 550, 556, 587, 588, 621, 684, 706, 722, 736, 762, 764, 846, 933], "ζ = 1": [-163, -153, -122, -85, 41, 58, 92, 97, 110, 113, 127, 135, 138, 147, 148, 162, 186, 188, 192, 210, 215, 216, 227, 238, 239, 264, 268, 280, 289, 290, 296, 300, 315, 316, 317, 331, 343, 345, 351, 366, 370, 380, 386, 389, 394, 420, 443, 457, 467, 468, 499, 524, 539, 540, 562, 607, 629, 645, 668, 701, 716, 736, 756, 761, 847, 929]}, "(0, 0, ζ)": {"ζ = 0": [-155, -140, -103, 0, 0, 0, 29, 64, 112, 114, 124, 133, 152, 155, 172, 173, 174, 186, 198, 208, 217, 219, 223, 229, 246, 246, 255, 261, 270, 294, 306, 312, 323, 326, 326, 327, 343, 344, 348, 352, 365, 385, 397, 407, 415, 425, 455, 462, 475, 477, 495, 503, 520, 526, 539, 556, 606, 648, 657, 693, 694, 736, 763, 802, 837, 937], "ζ = 1/4*": [-154, -141, -84, 42, 54, 57, 69, 87, 95, 103, 129, 138, 143, 147, 156, 161, 181, 182, 200, 212, 213, 217, 224, 227, 241, 255, 260, 272, 276, 284, 297, 317, 321, 322, 325, 340, 345, 345, 346, 353, 369, 395, 397, 405, 407, 419, 453, 468, 472, 472, 486, 500, 526, 526, 535, 551, 619, 651, 657, 669, 718, 741, 757, 781, 864, 928], "ζ = 1/2": [-147, -147, -30, -30, 73, 73, 80, 80, 109, 109, 137, 137, 153, 153, 154, 154, 172, 172, 201, 201, 207, 207, 239, 239, 242, 242, 271, 271, 281, 281, 299, 299, 320, 320, 339, 339, 344, 344, 353, 353, 385, 385, 406, 406, 407, 407, 457, 457, 472, 472, 488, 488, 529, 529, 540, 540, 644, 644, 655, 655, 741, 741, 756, 756, 902, 902]}}, "density_of_states": {"bin_width_cm-1": 50, "percent_of_modes": [1, 5, 8, 7, 9, 10, 10, 9, 6, 5, 5, 2, 2, 4, 4, 2, 0, 1, 2], "percent_imaginary": 6.5}, "mean_frequency_cm-1": null, "zero_point_energy_meV_per_atom": null, "vibrational_entropy_J_per_K_mol_atoms": null, "isochoric_heat_capacity_J_per_K_mol_atoms": null}, "ground_state": {"method": "r²SCAN", "program": "our DFT code", "energy_above_hull_meV_per_atom": 108, "magnetic_order": "none"}, "notes_on_the_results": {"notes": ["There are imaginary modes at 6 of the 6 wavevectors that were calculated. The lowest calculated mode is 163i cm⁻¹ at the zone-boundary point q = (1, 0, 0) ≡ (0, 1, 0). It has 65% of its kinetic energy on Sc and 34% on O, and moves the atoms mostly along a. Sc moves furthest. So the crystal would distort at 0 K, unless zero-point motion prevents it. Heat can make such a structure stable, which harmonic phonons can't show.", "The optical frequencies at Γ are without the shift of the longitudinal modes, which takes none above the highest.", "The sums over the modes don't count as values, since they need every mode to be real. With every imaginary mode, which is 6.5% of all, taken as a real one of the same size, the sums over the zone give a mean frequency of 350 cm⁻¹, a zero-point energy of 65.1 meV per atom, and at 298 K an entropy of 20.9 and a heat capacity of 19.2 J/(K·mol of atoms). The lowest gap in the spectrum runs from 802 to 837 cm⁻¹.", "The remaining notes are on the crystal's structure and ground state.", "Another structure of this formula, one built by analogy with a form of Y₃TaO₇, in space group C222_1, lies 13 meV per atom below the crystal."]}, "run_times": {"this_property": ["Our DFT code, r²SCAN single point (22 atoms, 4×4×4 k-mesh): 23 s on 4 vCPUs (AMD EPYC).", "Our DFT code, r²SCAN single point, 92 runs: from 13 s (22 atoms, 4×4×4 k-mesh) to 32 s (44 atoms, 32 k-points) on 16 vCPUs (AMD EPYC), summing to 31 min.", "Our DFT code, r²SCAN DFPT permittivity and Born charges with their ground state (22 atoms, 48 k-points, further k-points of its own for the field's response): 22 s on 16 vCPUs (AMD EPYC).", "phonopy, phonon spectrum and thermal properties from given force constants (22 atoms): 4 s on 4 vCPUs (AMD EPYC).", "phonopy, phonon density of states from given force constants (22 atoms): 2 s on 4 vCPUs (AMD EPYC).", "phonopy, phonon dispersion from given force constants (22 atoms): 2 s on 4 vCPUs (AMD EPYC).", "Together these used 8.5 vCPU-hours."]}}